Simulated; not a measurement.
{"title": "Bi dissolved in Ta₅N₆", "series": ["Bi in conducting nitrides, between the sites", "Bi in conducting nitrides, on a metal's site", "Bi in conducting nitrides, on a non-metal's site", "Guests in Ta₅N₆, between the sites", "Guests in Ta₅N₆, on the N site", "Guests in Ta₅N₆, on the Ta site"], "method": "Plane-wave PAW DFT in our DFT code, in a neutral periodic cell of the ideal crystal, of fixed size, at 0 K, with no zero-point energy or spin–orbit coupling. The learned potentials PET-MAD-S 1.6 and PET-OMat-S 1.0 proposed starting structures, and give none of the values. r²SCAN relaxed them with quicker settings: a 2×2×1 k-mesh, a smearing of 0.2 eV, coarser grids, larger cores for a host's late metals, and plane waves that fade out around 390 eV. r²SCAN's energies are single points at those structures, on a 7×7×3 mesh (interpolated from a coarser one) with that cutoff at 510 eV and a search for lower electronic and magnetic states, and are extrapolated from a smearing of 0.1 eV to none. PBEsol, RPBE and optB86b-vdW gave single points on the coarse mesh, with spin only where r²SCAN has moments and with those structures stretched to each one's own lattice, and take r²SCAN's correction for the mesh. Tantalum has 13 valence electrons.", "definitions": "A solution energy is that of putting one guest atom in the crystal, and is positive where that costs energy. The guest comes from rhombohedral Bi. A removed host atom joins its own pure element (body-centred cubic Ta; N₂ gas), so energies for different sites aren't for one equilibrium. A relaxation volume is by how much the defect would swell the crystal at a fixed shape (which the bulk modulus also assumes), from the cell's pressure. The strain energy is roughly what that swelling would take off the solution energy, and hasn't been taken off.", "known_errors": "These solution energies haven't been checked against measurements. In tests, a final mesh 1.6 times as dense moved 9 solution energies by 0.03 eV on average (0.9% of their size, and 0.06 eV at most). Cells of twice the size moved 15 solution energies by 0.05 eV on average (1.4% of their size, and 0.19 eV at most). VASP in our DFT code's place moved 9 solution energies by 0.01 eV on average (0.3% of their size, and 0.03 eV at most).", "host": {"name": "Ta₅N₆", "structure": "Nb₅N₆ type, with ordered metal vacancies", "space_group": "P6_3/mcm (193)", "r²SCAN lattice constants, Å": [5.186, 5.186, 10.42], "r²SCAN bulk modulus, GPa": 306, "supercell": "176 sites, at least 10.37 Å from their images", "formation energy, eV per atom": {"r²SCAN": -1.3, "PBEsol": -1.31, "RPBE": -0.93, "optB86b-vdW": -1.3}, "r²SCAN mean Bader charges, e": {"Ta": 2.05, "N": -1.71}}, "sites": {"on the Ta site": {"solution energy, eV": {"against pure Ta": {"r²SCAN": 6.86, "PBEsol": 6.66, "RPBE": 6.3, "optB86b-vdW": 6.58}}, "agreement": "r²SCAN, PBEsol, RPBE and optB86b-vdW put it from 6.30 to 6.86 eV, a spread of 8% of r²SCAN's value.", "in r²SCAN": {"guest's nearest atoms' distances, Å": {"N": [2.28, 2.28, 2.28, 2.28, 2.28, 2.28]}, "guest's Bader charge, e": 1.77, "guest's Bader volume, Å³": 13.9, "guest's moment, μB": 0.0, "relaxation volume, Å³": 11.8, "those distances in the perfect crystal, Å": {"N": [2.13, 2.13, 2.13, 2.13, 2.13, 2.13]}, "guest's distance from the site, Å": 0.0, "largest move of a host atom, Å": 0.17, "strain energy of the fixed cell, eV": 0.07, "atoms around the guest (x y z from it, Å)": "N 1.00 1.51 -1.38; N -1.81 0.11 -1.37; N 0.81 -1.62 -1.38; N -1.00 1.52 1.37; N -0.81 -1.62 1.38; N 1.81 0.11 1.38; Ta -2.66 1.54 0.00; Ta 2.66 1.53 0.00; Ta 0.00 -3.08 0.00; Ta 1.76 -0.05 -2.66; Ta -0.93 -1.50 -2.66; Ta -0.84 1.55 -2.66; Ta 0.84 1.55 2.66; Ta 0.92 -1.50 2.66; Ta -1.77 -0.05 2.66", "each Wyckoff site's energy over the lowest, with the quicker settings, eV": [["4d", 0.0], ["6g", 0.99]]}}, "on the N site": {"solution energy, eV": {"against pure N": {"r²SCAN": 8.6, "PBEsol": 8.32, "RPBE": 7.76, "optB86b-vdW": 8.28}}, "agreement": "r²SCAN, PBEsol, RPBE and optB86b-vdW put it from 7.76 to 8.60 eV, a spread of 10% of r²SCAN's value.", "in r²SCAN": {"guest's nearest atoms' distances, Å": {"N": [2.41, 2.41, 2.44, 2.44, 2.73], "Ta": [2.73, 2.73, 2.84, 2.85]}, "guest's Bader charge, e": 0.51, "guest's Bader volume, Å³": 17.2, "guest's moment, μB": 0.0, "relaxation volume, Å³": 16.5, "those distances in the perfect crystal, Å": {"Ta": [2.13, 2.13, 2.18, 2.18, 2.19], "N": [2.68]}, "guest's distance from the site, Å": 1.66, "largest move of a host atom, Å": 0.22, "strain energy of the fixed cell, eV": 0.13, "atoms around the guest (x y z from it, Å)": "N -1.41 -1.68 0.99; N -1.41 1.69 0.99; N 0.57 1.64 -1.72; N 0.57 -1.64 -1.72; N -2.20 0.00 -1.61; Ta 2.29 1.47 -0.26; Ta 2.29 -1.47 -0.26; Ta 0.40 1.54 2.35; Ta 0.40 -1.55 2.36; Ta -2.13 0.00 2.33; Ta -0.37 3.20 -0.34; Ta -0.37 -3.20 -0.34; Ta 1.34 0.00 -3.03; N 1.27 -3.01 0.96; N 1.28 3.01 0.96; Ta -3.07 1.56 -0.36; N 3.04 0.00 -1.66; Ta -3.07 -1.57 -0.36"}}, "added, as an interstitial": {"solution energy, eV": {"r²SCAN": 8.07, "PBEsol": 7.59, "RPBE": 7.83, "optB86b-vdW": 7.55}, "agreement": "r²SCAN, PBEsol, RPBE and optB86b-vdW put it from 7.55 to 8.07 eV, a spread of 6% of r²SCAN's value.", "in r²SCAN": {"form": "The guest is on a site of Ta, 0.17 Å from its centre. An atom of Ta (3.3 Å from the guest) lies off the sites, 2.15 Å from an atom of N.", "guest's nearest atoms' distances, Å": {"N": [2.19, 2.22, 2.3, 2.32, 2.37, 2.41]}, "guest's Bader charge, e": 1.74, "guest's Bader volume, Å³": 14.2, "guest's moment, μB": 0.0, "relaxation volume, Å³": 20.0, "atoms around the guest (x y z from it, Å)": "N -0.87 -1.42 1.42; N -1.69 -0.05 -1.43; N -0.64 1.72 1.39; N 1.15 -1.43 -1.41; N 1.97 0.10 1.30; N 1.04 1.67 -1.40; Ta -2.64 -1.47 -0.01; Ta -1.63 0.15 2.69; Ta -0.70 -1.48 -2.72; Ta 0.98 -1.43 2.66; Ta 0.15 3.19 -0.04; Ta -0.77 1.57 -2.69; Ta 2.78 -1.62 -0.05; Ta 2.76 1.78 -0.02; Ta 1.04 1.61 2.71; Ta 1.90 0.10 -2.72", "strain energy of the fixed cell, eV": 0.2}}}, "notes_on_the_results": {"doubts": ["In r²SCAN this ideal crystal would gain by forming vacancies at any chemical potentials, so a real one probably differs from it, and nothing is given for an equilibrium."]}, "run_times": ["r²SCAN relaxation of the perfect supercell, in our DFT code (176 atoms): 78 s on 16 vCPUs (AMD EPYC).", "r²SCAN single points at the full cutoff, on the fine mesh with a search for lower electronic states, and on the coarse mesh, in our DFT code (176 atoms): 936 s on 32 vCPUs (Intel Xeon).", "single points in PBEsol, RPBE, optB86b-vdW, in our DFT code (176 atoms): 136 s on 8 vCPUs (AMD EPYC).", "relaxations of a reference crystal or molecule in each functional, in our DFT code, 8 runs (1 to 22 atoms): 5 to 62 s each on 8 vCPUs (AMD EPYC).", "a search for single sites' forms with the learned potential PET-MAD-S 1.6, which only proposes structures, 2 runs (176 atoms): 189 to 190 s each on 4 vCPUs (Intel Xeon).", "r²SCAN relaxations of one site, in our DFT code, 2 runs (176 atoms): 224 to 517 s each on 8 vCPUs (AMD EPYC 9755).", "r²SCAN single points at the full cutoff, on the fine mesh with a search for lower electronic states, and on the coarse mesh, in our DFT code, 8 runs (176 to 177 atoms): 40 to 63 s each on one H100.", "single points in PBEsol, RPBE, optB86b-vdW, in our DFT code, 3 runs (176 to 177 atoms): 10 to 46 s each on one H100.", "a search for forms and paths with the learned potential PET-MAD-S 1.6, which only proposes structures (177 atoms): 8,411 s on 8 vCPUs (Intel Xeon).", "a stretch of the search for the lowest path, which is many r²SCAN relaxations and elastic bands, in our DFT code, 2 runs (177 atoms): 661 to 749 s each on one H100.", "a search for forms and paths with the learned potential PET-OMat-S 1.0, which only proposes structures (177 atoms): 11,953 s on 8 vCPUs (AMD EPYC)."]}